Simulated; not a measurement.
{"series": "Adsorption of the hydrides of group 16 on Ru(0001), with a quarter layer of O in hcp hollows (2×2)", "what_changes": "the element", "about": "These values are gathered from the members' own records, and the series may have further members that aren't given here. A pair of members is compared in the methods that have both. The methods disagree on it if two put it in opposite orders, each by more than any stated margin, and it's otherwise too close to tell if one is within that margin. Signs are counted likewise. A percentage is null where the mean size is within the margin. Agreement between methods doesn't show that they're right.", "quantities": [{"quantity": "adsorption energy, in eV", "methods_and_checks": ["Plane-wave PAW DFT, with one adsorbate in a periodic slab's cell. A learned potential proposed the poses, r²SCAN+rVV10 relaxed the best, and the other functionals took its lowest structure, which they relaxed again on metals and left as it was elsewhere, so another form may be lower in them. Each value is for the lowest structure found in which the adsorbate stays whole, counted from the clean slab and the free adsorbate, and is negative for binding. A member that reacted in every start, or in effect in its lowest structure, is missing. Reactions weren't searched for and no barrier was calculated, so a member with no remark on a lower product may be only metastable too. Members can also differ in their cell, as each one's coverage shows, and unlike surfaces in their slab's thickness and in how fully they're ended."], "members": [{"member": "H2O", "note": "1.0 per nm²; O bonded to the surface's Ru at 2.24 Å; its class is unchecked against measurements", "r²SCAN+rVV10": -1.01, "rev-vdW-DF2": -0.85, "vdW-DF2": -0.66, "RPBE": -0.38}, {"member": "H2S", "note": "1.0 per nm²; S bonded to the surface's Ru at 2.39 Å; its class is unchecked against measurements", "r²SCAN+rVV10": -1.41, "rev-vdW-DF2": -1.29, "vdW-DF2": -0.88, "RPBE": -0.63}, {"member": "H2Se", "note": "1.0 per nm²; Se bonded to the surface's Ru at 2.52 Å; the search also met a lower product of a reaction, at -2.10 eV in r²SCAN+rVV10; its class is unchecked against measurements", "r²SCAN+rVV10": -1.45, "rev-vdW-DF2": -1.32, "vdW-DF2": -0.92, "RPBE": -0.65}], "agreement": {"margin": 0.05, "all methods": {"on_each_member's_sign": {"agree": 3, "disagree": 0}, "on_each_pair's_order": {"agree": 2, "disagree": 0, "too_close_to_tell": 1}}, "rev-vdW-DF2 against r²SCAN+rVV10": {"on_each_member's_sign": {"agree": 3, "disagree": 0}, "on_each_pair's_order": {"agree": 2, "disagree": 0, "too_close_to_tell": 1}, "mean_difference": 0.137, "mean_absolute_difference_as_percent_of_the_mean_size": 10.6, "mean_absolute_difference_in_changes_between_members_as_percent_of_their_mean_size": 9.1}, "vdW-DF2 against r²SCAN+rVV10": {"on_each_member's_sign": {"agree": 3, "disagree": 0}, "on_each_pair's_order": {"agree": 2, "disagree": 0, "too_close_to_tell": 1}, "mean_difference": 0.47, "mean_absolute_difference_as_percent_of_the_mean_size": 36.4, "mean_absolute_difference_in_changes_between_members_as_percent_of_their_mean_size": 40.9}, "RPBE against r²SCAN+rVV10": {"on_each_member's_sign": {"agree": 3, "disagree": 0}, "on_each_pair's_order": {"agree": 2, "disagree": 0, "too_close_to_tell": 1}, "mean_difference": 0.737, "mean_absolute_difference_as_percent_of_the_mean_size": 57.1, "mean_absolute_difference_in_changes_between_members_as_percent_of_their_mean_size": 38.6}}}]}